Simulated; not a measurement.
{"film": "amorphous Ga–Zn oxide (Ga:Zn = 1:2)", "defect": "one added O", "series": "Added O atoms in amorphous Ga–Zn oxide (Ga:Zn = 1:2), from site to site", "method": "Plane-wave PAW DFT in our DFT code, at the one k-point (¼, ¼, ¼) and at the film's own fixed lattice. r²SCAN found the structures, with the middle of a smooth cutoff at 330 eV in the searches and then at 540 eV. HSE06, DD-PBE0 and HISS are single points at those structures, at 510 eV. DD-PBE0 has 1/ε∞ = 0.302 of exact exchange, by the film's calculated ε∞, and HISS is a double range-separated hybrid. An even number of electrons was relaxed without spin, and then tested for a lower magnetic state in r²SCAN, but in the hybrids only at a peroxide's saddles with a narrow gap. \"HSE06, relaxed\" is no single point, but has each structure converged again in HSE06. At each charge DFT relaxed starting structures about the site. Where a first round of those gave a form of the wanted sort, with an even number of electrons, a learned potential proposed more. The lowest form of that sort was taken, which needn't be the lowest in the cell. Where hops were searched, it then settled, step by step, into any lower minimum that it reaches with its charge kept, either over less than 0.2 eV or, if that minimum is no hop away, by a way no higher than its lowest hop. The film wasn't annealed about it. At −2 the added O is an oxide ion like the rest, and is taken to be the one that is left over when all O are matched to the perfect film's sites by the least movement. At 0 two O are bonded, as a peroxide. The first starts lay within about 3.5 Å of the chosen O, and were followed wherever they relaxed to. The charge −1, which has one hole within 4.2 Å of the added O, was searched from their forms. A single hole counts as trapped if two atoms have at least 0.45 of its spin in r²SCAN, by Hirshfeld's moments. r²SCAN tends to spread a hole, and to distort the film too little about it. It may find none where a hybrid would, and the hybrids' single points may bind one too weakly. That, or a missed form, would make the correlation energy U too low. So a hole was also relaxed in HSE06 directly, with the metals pushed back from one O near the defect, and the spin set there. It began from r²SCAN's lowest minimum, or from the form with no hole, and r²SCAN's starts may include its result. In \"HSE06, relaxed\", levels and comparisons between sites take the lower of the two forms, unless that hole went over 4.2 Å away. Where it's over 0.1 eV the lower, those comparisons leave out the other methods' values that involve this charge, as a film's means always do. They leave out those values in every method where HSE06's hole didn't stay at the defect, and r²SCAN's lies over 0.2 eV above one that spread or went elsewhere. A hop moves the defect by over 1.5 Å, or changes which anions are bonded to each other. It keeps its charge all the way, and in r²SCAN has a barrier back of at least 0.15 eV. Ways on which the charge leaves for a band weren't aimed at, and don't count. An oxide ion often moves by pushing on the next, so any O within 3 Å of it may make that move. But where the spare's own place moves no more than 1.5 Å, it's called a rearrangement, and isn't ranked among the ion's hops. A peroxide's paths were searched without spin, so a lower one on which its two holes part would be missed. A hop's barrier is r²SCAN's highest saddle over the start, with no zero-point energy or correction for images. Where it has several, those within 0.1 eV of that one were tested too, and some lower ones, as where its prefactor is large. So was every saddle at which a peroxide's bond is over 1.6 Å long, or shared with a third O, as the hybrids raise those. Its rate adds the waiting time over any of them that lengthens the wait by a quarter or more in some method. An untested one may still be the slowest. A rate is along that one way, and counts no time in any minimum but the start. A hop's end may fall further. A single hop may be undone, so these aren't the activation energies of diffusion. Climbing-image nudged elastic bands (NEBs) ran towards the likeliest neighbouring minima. A saddle was sought at each hump, and any that converged was relaxed down both sides, until saddles, or NEBs with no hump, joined the two ends, or a few rounds had run. The lowest hops found are given, with each sort of end in turn. Rates are from harmonic transition-state theory with quantum modes and no thermal expansion, times Skodje and Truhlar's tunnelling factor for a parabolic barrier. A prefactor is one saddle's rate divided by exp(−barrier/kT), so it includes the zero-point energy, which the barrier leaves out. Every method's rate has r²SCAN's prefactor, in which any other mode within 15 cm⁻¹ of zero counts as 15. The modes are the whole cell's, at the lower cutoff. Structures and charges are r²SCAN's. A way that was still unjoined after a few rounds of NEBs was dropped, unless those put it under every joined hop, in which case more were run. In, Ga and Zn count as bonded to O, F or N within 2.65, 2.35 and 2.5 Å, and to Cl within 0.35 more. Two anions are bonded within 2.1 Å, or 2.3 with Cl. A metal's count of O leaves out an added O₂. Its bond to O is broken or made if it passes that length by 0.15 Å on both sides.", "film's_making": "The film is modelled by 7 cubic, periodic and stoichiometric cells of 156 atoms, with no surface and no hydrogen of their own. A learned potential cooled each from a melt, at 30 K/ps from 1,900 to 700 K, at no pressure. Most compositions were cooled more slowly, but those like this one then tend to crystallise. 1 more of this film's cells was dropped for beginning to crystallise. r²SCAN relaxed the cells to zero pressure, though a cube keeps a shear stress of about 1 GPa, and aged them: it put a vacancy (neutral, and +2) or a proton at each O, or a hydride beside each metal atom, relaxed, undid that and relaxed again, and kept any form that was over 0.04 eV lower with no O–O or metal–metal bond. A wider search can still find lower ones. A sputtered or ALD film isn't made so, and its structure may differ.", "known_errors": "At 14 sites of seven such defects in two compositions, r²SCAN's search was repeated with about twice the starts and paths. Two, of F and Cl in an O's place, found lower starts and hadn't ended. Of the others' 14 lowest barriers, eight stayed within 0.05 eV, and six fell, by 3 to 23%, so a lower hop is often missed. Converged again in cells four times as large, in r²SCAN at the lower cutoff, 13 barriers moved by 0.06 eV (root mean square; 4% of their mean), and one of them by about 20%. Another, which moves 26 atoms, didn't converge there. At the same structures, 94 r²SCAN barriers, none of them O₂'s, differed in VASP by 0.05 eV (root mean square; 4% of their mean), and the oxide ion's by 9%. Against the RPA at the same structures, 131 barriers of F, Cl, N₂ and the oxide ion differed by 8% in r²SCAN, 4% in HSE06, 5% in DD-PBE0 and 14% in HISS (root mean squares, over their mean of 1.3 eV). But 31 of a peroxide were on average 5% under the RPA's in r²SCAN, and 28% over it in HSE06, 33% in DD-PBE0 and 55% in HISS. These defects' prefactors weren't tested, and nor was the harmonic approximation.", "lab_check": "We know of no measured barrier or rate that is surely this defect's, so these values are unchecked.", "cell": {"atoms": "Ga24 Zn48 O84", "side_Å": 12.62, "film's_density_g/cm³": 5.14}, "site": "cell 7, site 122, an O that was chosen at random, apart from its cell's others", "charges": [{"charge": "−2", "start": {"it_is": "an oxide ion", "its_anions": [{"atom": "O", "its_metals_(and_how_many_O_each_has)": "Zn at 1.92 Å (4 O), Zn at 1.92 Å (4 O), Zn at 1.95 Å (4 O), Zn at 2.09 Å (5 O)", "Bader_charge_e": -1.29}]}, "other_charges'_lowest_forms,_with_electrons_at_the_conduction_edge": {"0": {"away_Å": 6.9, "over_this_start,_with_that_move_but_no_barrier_eV": {"r²SCAN": 1.74, "HSE06": 2.22, "DD-PBE0": 3.28, "HISS": 3.19, "HSE06, relaxed": 2.24}}, "−1": {"away_Å": 0.0, "over_this_start,_with_that_move_but_no_barrier_eV": {"r²SCAN": 1.0, "HSE06": 1.7, "DD-PBE0": 2.29, "HISS": 2.24, "HSE06, relaxed": 1.46}}}, "search": "22 relaxations at neighbouring places, 24 NEBs and 24 saddles, some of which may be the same", "hops": [{"hop": "the spare oxide ion moves on", "the_spare's_place_moves,_whichever_O_takes_it,_by_Å": 4.54, "saddles_on_the_way": 2, "film's_change": {"furthest_move": "O by 2.00 Å", "move_over_0.5_Å": "4 O and 2 Zn", "bonds_broken": "4 Zn–O", "bonds_made": "1 Ga–O and 7 Zn–O"}, "saddle": {"its_unstable_mode_moves_most": "O", "moving_O's_metals": "Zn at 1.92 Å (4 O), Zn at 1.92 Å (5 O), Zn at 1.96 Å (5 O)", "atoms_within_3.5_Å_of_the_moving_O_xyz": "O 0.00 0.00 0.00; Zn -1.34 -0.52 -1.28; Zn 0.76 0.86 1.55; Zn 1.84 -0.34 -0.61; Ga 0.17 -2.05 1.55; O 1.74 -1.10 1.66; Zn -0.32 2.57 -0.86; O -0.13 -0.89 -2.77; O -1.00 0.86 2.64; O 1.41 2.62 0.10; O 2.09 1.04 -2.14; O -1.66 -2.02 1.93; O -2.16 -2.22 -1.01; O -2.78 0.75 -1.60; Ga 0.64 0.71 -3.18; O -0.58 2.06 -2.68; O 2.48 -1.97 -1.40", "imaginary_wavenumber_cm⁻¹": 165}, "end": {"it_is": "an oxide ion", "its_anions": [{"atom": "O", "its_metals_(and_how_many_O_each_has)": "Ga at 1.87 Å (5 O), Zn at 1.93 Å (5 O), Zn at 2.05 Å (5 O)", "Bader_charge_e": -1.3}]}, "end_over_the_start_eV": {"r²SCAN": 0.49, "HSE06": 0.57, "DD-PBE0": 0.64, "HISS": 0.83}, "barrier_eV": {"r²SCAN": 1.06, "HSE06": 1.1, "DD-PBE0": 1.16, "HISS": 1.32, "HSE06, relaxed": 1.1}, "barrier's_range_across_methods": {"eV": 0.26, "percent_of_their_mean": 23}, "zero-point_change_eV": -0.08, "rates": {"100 °C": {"prefactor_THz": 260.0, "log10_of_the_rate_per_second": {"r²SCAN": 0.1, "HSE06": -0.5, "DD-PBE0": -1.3, "HISS": -3.4, "HSE06, relaxed": -0.5}, "range_in_decades": 3.5}, "250 °C": {"prefactor_THz": 200.0, "log10_of_the_rate_per_second": {"r²SCAN": 4.1, "HSE06": 3.7, "DD-PBE0": 3.1, "HISS": 1.6, "HSE06, relaxed": 3.7}, "range_in_decades": 2.5}, "400 °C": {"prefactor_THz": 170.0, "log10_of_the_rate_per_second": {"r²SCAN": 6.3, "HSE06": 6.0, "DD-PBE0": 5.6, "HISS": 4.4, "HSE06, relaxed": 6.0}, "range_in_decades": 2.0}}, "notes": ["At the end, relaxing in HSE06 led to another structure, with a move of 0.5 Å, so that has no value."]}, {"hop": "the spare oxide ion moves on", "the_spare's_place_moves,_whichever_O_takes_it,_by_Å": 6.03, "saddles_on_the_way": 1, "film's_change": {"furthest_move": "O by 1.87 Å", "move_over_0.5_Å": "8 O, 3 Zn and 2 Ga", "bonds_broken": "1 Ga–O and 6 Zn–O", "bonds_made": "4 Ga–O and 5 Zn–O"}, "saddle": {"its_unstable_mode_moves_most": "O", "moving_O's_metals": "Ga at 1.82 Å (5 O), Zn at 1.99 Å (5 O), Zn at 2.22 Å (5 O)", "atoms_within_3.5_Å_of_the_moving_O_xyz": "O 0.00 0.00 0.00; Ga 1.31 1.02 0.73; Zn -0.22 -0.69 -1.86; Zn -1.41 -1.67 0.41; O -2.29 -0.75 -0.99; O 1.70 -1.50 -1.51; Zn 1.36 -2.42 0.04; O 0.12 1.49 2.38; O -0.07 1.16 -2.69; O 2.48 -0.05 1.71; O 2.36 1.72 -0.94; Ga -1.17 2.40 -1.58; O -0.91 -1.88 2.31; Zn -0.69 -0.12 3.05; O -0.39 -3.30 -0.28; O -1.96 2.78 0.06; O 1.17 3.16 0.79; Zn -0.67 3.05 1.54", "imaginary_wavenumber_cm⁻¹": 106}, "end": {"it_is": "an oxide ion", "its_anions": [{"atom": "O", "its_metals_(and_how_many_O_each_has)": "Ga at 1.85 Å (5 O), Ga at 1.87 Å (4 O), Zn at 2.08 Å (5 O)", "Bader_charge_e": -1.29}]}, "end_over_the_start_eV": {"r²SCAN": 0.13, "HSE06": 0.25, "DD-PBE0": 0.35, "HISS": 0.62, "HSE06, relaxed": 0.26}, "barrier_eV": {"r²SCAN": 1.13, "HSE06": 1.31, "DD-PBE0": 1.43, "HISS": 1.75, "HSE06, relaxed": 1.32}, "barrier's_range_across_methods": {"eV": 0.61, "percent_of_their_mean": 44}, "zero-point_change_eV": -0.13, "rates": {"100 °C": {"prefactor_THz": 180.0, "log10_of_the_rate_per_second": {"r²SCAN": -1.1, "HSE06": -3.5, "DD-PBE0": -5.1, "HISS": -9.4, "HSE06, relaxed": -3.6}, "range_in_decades": 8.3}, "250 °C": {"prefactor_THz": 95.0, "log10_of_the_rate_per_second": {"r²SCAN": 3.1, "HSE06": 1.3, "DD-PBE0": 0.2, "HISS": -2.9, "HSE06, relaxed": 1.3}, "range_in_decades": 5.9}, "400 °C": {"prefactor_THz": 72.0, "log10_of_the_rate_per_second": {"r²SCAN": 5.4, "HSE06": 4.0, "DD-PBE0": 3.2, "HISS": 0.8, "HSE06, relaxed": 4.0}, "range_in_decades": 4.6}}, "notes": ["Much of the cell rearranges on the way, so its barrier and prefactor may depend strongly on the cell's size."]}], "barriers_of_the_other_hops_that_were_found,_in_r²SCAN_at_the_lower_cutoff_eV": [1.49, 1.51, 1.55], "notes": ["In r²SCAN, another charge's lowest form lies under the top of every hop that was found, so it may sooner change its charge. Doing so in place may take more."]}, {"charge": "0", "start": {"it_is": "a peroxide ion", "bonds": ["O–O at 1.477 Å"], "its_anions": [{"atom": "O", "its_metals_(and_how_many_O_each_has)": "Ga at 1.97 Å (5 O), Zn at 2.29 Å (5 O)", "Bader_charge_e": -0.72}, {"atom": "O", "its_metals_(and_how_many_O_each_has)": "Zn at 2.05 Å (4 O), Ga at 2.11 Å (5 O), Zn at 2.21 Å (4 O)", "Bader_charge_e": -0.71}]}, "other_charges'_lowest_forms,_with_electrons_at_the_conduction_edge": {"−1": {"away_Å": 6.9, "over_this_start,_with_that_move_but_no_barrier_eV": {"r²SCAN": -0.73, "HSE06": -0.52, "DD-PBE0": -1.0, "HISS": -0.95, "HSE06, relaxed": -0.78}}, "−2": {"away_Å": 6.9, "over_this_start,_with_that_move_but_no_barrier_eV": {"r²SCAN": -1.74, "HSE06": -2.22, "DD-PBE0": -3.28, "HISS": -3.19, "HSE06, relaxed": -2.24}}}, "search": "36 relaxations at neighbouring places, 20 NEBs and 26 saddles, some of which may be the same", "hops": [{"hop": "the O–O bond passes to another pair of O", "saddles_on_the_way": 1, "film's_change": {"furthest_move": "O by 1.76 Å", "move_over_0.5_Å": "1 O", "bonds_broken": "1 Ga–O and 1 Zn–O", "bonds_made": "2 Zn–O"}, "saddle": {"its_unstable_mode_moves_most": "O", "bonds": ["O–O at 1.799 Å", "O–O at 2.098 Å"], "its_anions": [{"atom": "O", "its_metals_(and_how_many_O_each_has)": "Ga at 1.93 Å (4 O), Zn at 1.99 Å (4 O), Zn at 2.01 Å (4 O)", "Bader_charge_e": -0.96}, {"atom": "O", "its_metals_(and_how_many_O_each_has)": "Ga at 1.85 Å (4 O)", "Bader_charge_e": -0.66}, {"atom": "O", "its_metals_(and_how_many_O_each_has)": "Zn at 1.97 Å (4 O), Zn at 1.98 Å (4 O), Ga at 2.07 Å (5 O)", "Bader_charge_e": -1.11}], "moving_O's_metals": "Ga at 1.85 Å (4 O)", "atoms_within_3.5_Å_of_the_moving_O_xyz": "O 0.00 0.00 0.00; O -1.58 -0.67 0.56; Ga 1.05 -1.03 1.13; O 1.70 1.01 -0.70; Zn -2.22 0.03 -1.21; Zn 0.63 1.25 -2.35; O -1.06 2.27 1.17; Ga -2.23 0.92 1.44; Zn 0.65 1.91 2.01; O -1.29 1.47 -2.16; O 2.35 -1.74 0.13; Zn -1.01 2.67 -0.67; O 1.53 0.06 2.57; O 0.15 -2.13 2.37; Zn -1.55 -2.54 1.23; Zn 3.30 -0.13 -0.60", "imaginary_wavenumber_cm⁻¹": 307}, "end": {"it_is": "a peroxide ion", "bonds": ["O–O at 1.495 Å"], "its_anions": [{"atom": "O", "its_metals_(and_how_many_O_each_has)": "Ga at 1.97 Å (4 O), Zn at 2.01 Å (4 O), Zn at 2.18 Å (5 O)", "Bader_charge_e": -0.75}, {"atom": "O", "its_metals_(and_how_many_O_each_has)": "Ga at 1.87 Å (4 O), Zn at 2.32 Å (5 O)", "Bader_charge_e": -0.66}]}, "end_over_the_start_eV": {"r²SCAN": 0.99, "HSE06": 0.98, "DD-PBE0": 0.97, "HISS": 0.94, "HSE06, relaxed": 0.98}, "barrier_eV": {"r²SCAN": 1.33, "HSE06": 1.68, "DD-PBE0": 1.79, "HISS": 1.95, "HSE06, relaxed": 1.7}, "barrier's_range_across_methods": {"eV": 0.62, "percent_of_their_mean": 37}, "zero-point_change_eV": -0.02, "rates": {"100 °C": {"prefactor_THz": 6.4, "log10_of_the_rate_per_second": {"r²SCAN": -5.2, "HSE06": -9.9, "DD-PBE0": -11.3, "HISS": -13.6, "HSE06, relaxed": -10.1}, "range_in_decades": 8.4}, "250 °C": {"prefactor_THz": 6.0, "log10_of_the_rate_per_second": {"r²SCAN": -0.1, "HSE06": -3.4, "DD-PBE0": -4.4, "HISS": -6.0, "HSE06, relaxed": -3.6}, "range_in_decades": 6.0}, "400 °C": {"prefactor_THz": 5.9, "log10_of_the_rate_per_second": {"r²SCAN": 2.8, "HSE06": 0.2, "DD-PBE0": -0.6, "HISS": -1.9, "HSE06, relaxed": 0.1}, "range_in_decades": 4.7}}}], "barriers_of_the_other_hops_that_were_found,_in_r²SCAN_at_the_lower_cutoff_eV": [1.36, 1.52, 1.66, 1.67, 1.91], "notes": ["In r²SCAN, HSE06, DD-PBE0, HISS and relaxed HSE06, another charge's lowest form lies under the top of every hop that was found, so it may sooner change its charge in a film that has free electrons. Doing so in place may take more."]}], "note_on_the_runs": "A run of rough relaxations has up to four, with the time of all and the steps of the longest.", "run_times": ["rough r²SCAN relaxations of a search, in our DFT code, 15 runs (157 atoms): 382 to 1,666 s each on 4 vCPUs (AMD EPYC, Intel Xeon).", "rough r²SCAN bands, with their saddles and descents, in our DFT code, 44 runs (157 atoms): 165 to 7,521 s each on 4 vCPUs (AMD EPYC, Intel Xeon).", "r²SCAN saddle search and single point, in our DFT code, 3 runs (157 atoms): 232 to 322 s each on 8 vCPUs (Intel Xeon).", "single points in HSE06, DD-PBE0, HISS, with the search for lower states, in our DFT code, 6 runs (157 atoms): 37 to 42 s each on one H100.", "HSE06 saddle search and single point, in our DFT code, 3 runs (157 atoms): 23 to 30 s each on one H100.", "r²SCAN relaxation and single point, in our DFT code, 3 runs (157 atoms): 272 to 290 s each on 8 vCPUs (Intel Xeon).", "HSE06 relaxation and single point, in our DFT code, 3 runs (157 atoms): 19 to 32 s each on one H100.", "the whole cell's rough r²SCAN force constants, by finite differences, in our DFT code, 5 runs (157 atoms): 145 to 169 s each on one H100."]}